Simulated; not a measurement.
{"series": "Clusters of 3 Mn atoms", "what_changes": "the substrate", "about": "These values are gathered from the members' own records, and the series may have further members that aren't given here. A pair of members is compared in the methods that have both. The methods disagree on it if two put it in opposite orders, each by more than any stated margin, and it's otherwise too close to tell if one is within that margin. Signs are counted likewise. A percentage is null where the mean size is within the margin. Agreement between methods doesn't show that they're right.", "quantities": [{"quantity": "binding per atom, against lone adatoms, in eV", "methods_and_checks": ["Slab DFT in our DFT code, on the lowest flat and heaped clusters that a search with learned potentials and DFT found. Each semilocal method relaxed those, and any hybrid's or VASP's values are single points. A positive binding is a gain. One that breaks or much stretches a bond of the slab counts as reacted, and is used only where no other was found, or where most clusters react. A cluster is heaped if an atom sits on top of others, or stands over 1.2 Å above one and clearly further from the slab, so an upright one counts. Any other is called flat, and can be tilted, puckered or even three-dimensional. Either may be a saddle. This method missed our own marks against measurements. In r²SCAN+rVV10, dimers' binding on metals had a median error of 47% (0.09 eV; always guessing the measured median gives 34%), too strong in 6 of 14, with the right sign in 10 of 11 changes over 0.1 eV. Lone atoms' binding, nearly all on metals, had a median error of 26% (0.53 eV; always guessing the measured median gives 15%), too strong in 21 of 26, with the right sign in 48 of 62 changes over 0.1 eV. Whether the flat cluster of six is the lower gave the observed wetting in 50 of 59 pairs, and wrongly said 'wets' in 9 and 'does not wet' in 0, while guessing that metals alone are wetted gets 50. No nitride, silica or passivated face was among these. The search can miss a form's lowest cluster, and the slab, its mesh or a sheet's cell can be too small. A search of twice the effort from another seed, on 25 random pairs whose surface mostly stays intact, ended over 0.1 eV lower for 8 of 129 structures and as much higher for 1 (by at most 1.2 eV, or 11% of that one's binding against free atoms). It found 6 forms that the first hadn't, and missed 3. With a denser mesh (and a metal one layer thicker) or a wider sheet, the binding per atom of 12 clusters of four against free atoms moved by at most 0.09 eV (2%). Heaped less flat moved by at most 0.11 eV (10% of its mean size), but for one case whose new search missed the lowest heap, by 2.0 eV."], "members": [{"member": "4H-SiC(0001), with one H on each top Si atom", "note": "In rev-vdW-DF2 its lone adatom is another, from a wider search. In PBEsol a structure is from another search. The surface reacts, and a lower structure may well have been missed.", "r²SCAN+rVV10": 0.82, "PBEsol": 0.95, "rev-vdW-DF2": 1.13}, {"member": "Ag(111)", "r²SCAN+rVV10": 0.34, "PBEsol": 0.38}, {"member": "Al(111)", "note": "Its own record lists doubts.", "r²SCAN+rVV10": 0.43, "RPBE": 0.47, "PBEsol": 0.66}, {"member": "Cu(100)", "r²SCAN+rVV10": 0.2, "RPBE": 0.26, "PBEsol": 0.32}, {"member": "Cu(111)", "r²SCAN+rVV10": 0.12, "RPBE": 0.18, "PBEsol": 0.25}, {"member": "Ir(111)", "r²SCAN+rVV10": 0.03, "RPBE": 0.05, "PBEsol": 0.09}, {"member": "Mo(110)", "r²SCAN+rVV10": 0.17, "RPBE": 0.18, "PBEsol": 0.29}, {"member": "Mo(110), with half a layer of O in threefold hollows (2×1)", "note": "In RPBE its lone adatom is another, from a wider search. The surface reacts, and a lower structure may well have been missed.", "r²SCAN+rVV10": 0.55, "RPBE": 0.71, "PBEsol": 0.87}, {"member": "Pt(111)", "note": "Its own record lists doubts.", "r²SCAN+rVV10": -0.07, "RPBE": -0.06, "PBEsol": 0.0}, {"member": "Rh(111)", "note": "Its own record lists doubts.", "PBEsol": 0.17, "r²SCAN+rVV10": 0.1, "RPBE": 0.14}, {"member": "Ru(0001)", "r²SCAN+rVV10": 0.07, "RPBE": 0.1, "PBEsol": 0.15}, {"member": "Ru(0001), with a full layer of H in fcc hollows", "note": "A reacted structure lies 1.0 eV lower in r²SCAN+rVV10. Its own record lists doubts.", "r²SCAN+rVV10": 0.31, "RPBE": 0.33, "PBEsol": 0.4}, {"member": "Ru(0001), with a quarter layer of O in hcp hollows (2×2)", "note": "A reacted structure lies 1.7 eV lower in r²SCAN+rVV10. Its own record lists doubts.", "PBEsol": 0.35}, {"member": "Si(100)-(2×1), with one H on each dimer atom", "note": "In r²SCAN+rVV10 the lone adatom has sunk into the surface, while 3 of the 3 atoms of the cluster that the energies use lie over 1.5 Å higher. So its bindings against lone adatoms include the cost of bringing those up, and don't say how atoms bind when they meet on top of the surface. The surface reacts, and a lower structure may well have been missed.", "r²SCAN+rVV10": 0.47, "PBEsol": 0.15, "rev-vdW-DF2": 0.37}, {"member": "Si(111), with one CH₃ on each top Si atom", "note": "Its flat form's atoms differ in height by 1.0 Å, so that form isn't a level layer. The cluster that the energies use lies wholly beneath the slab's top layer, so they say nothing of how the metal binds to this surface or wets it. A reacted structure lies 0.7 eV lower in r²SCAN+rVV10. A cluster on top may be only metastable, and bindings can't be compared between metals here. Its own record lists doubts.", "r²SCAN+rVV10": 0.28, "PBEsol": 0.34, "rev-vdW-DF2": 0.33}, {"member": "Si(111), with one H on each top Si atom", "note": "In r²SCAN+rVV10 the lone adatom has sunk into the surface, while 3 of the 3 atoms of the cluster that the energies use lie over 1.5 Å higher. So its bindings against lone adatoms include the cost of bringing those up, and don't say how atoms bind when they meet on top of the surface. The surface reacts, and a lower structure may well have been missed.", "PBEsol": -0.18}, {"member": "Ta(110)", "r²SCAN+rVV10": 0.07, "RPBE": 0.08, "PBEsol": 0.17}, {"member": "Ti(0001)", "note": "In r²SCAN+rVV10 its lone adatom is another, from a wider search. Its own record lists doubts.", "r²SCAN+rVV10": 0.13, "RPBE": 0.17}, {"member": "TiN(111), with a full layer of F in the places of the next N", "note": "A reacted structure lies 1.0 eV lower in r²SCAN+rVV10. Its own record lists doubts.", "r²SCAN+rVV10": 0.87, "PBEsol": 1.11}, {"member": "TiN(111), with a full layer of NH in the places of the next N", "note": "A reacted structure lies 1.9 eV lower in r²SCAN+rVV10. Its own record lists doubts.", "r²SCAN+rVV10": 0.08, "RPBE": 0.11, "PBEsol": 0.45}, {"member": "TiN(111), with a full layer of O in the places of the next N", "r²SCAN+rVV10": 0.0, "RPBE": -0.11, "PBEsol": -0.18}, {"member": "W(110)", "r²SCAN+rVV10": 0.15, "RPBE": 0.15, "PBEsol": 0.25}, {"member": "W(110), with half a layer of O in threefold hollows (2×1)", "note": "The surface reacts, and a lower structure may well have been missed.", "r²SCAN+rVV10": 0.47, "RPBE": 0.57, "PBEsol": 0.65}, {"member": "a free monolayer of MoS₂, with one top S in 16 missing", "note": "The lone adatom sits in the cell's one vacancy, so a binding against lone adatoms or smaller clusters sets one cluster on one vacancy against parts that each have their own. It's far weaker than the binding of an atom that arrives over the perfect sheet, and a negative value doesn't mean that the atoms repel. Its flat form's atoms differ in height by 1.2 Å, so that form isn't a level layer. A reacted structure lies 1.8 eV lower in r²SCAN+rVV10. Its own record lists doubts.", "r²SCAN+rVV10": -1.01, "PBEsol": -0.83}, {"member": "bare AlN(10-10)", "note": "Its flat form's atoms differ in height by 0.9 Å, so that form isn't a level layer. Its own record lists doubts.", "r²SCAN+rVV10": 0.18, "PBEsol": 0.48, "rev-vdW-DF2": 0.33}, {"member": "bare C54-TiSi₂(001)", "note": "A reacted structure lies 1.3 eV lower in r²SCAN+rVV10. Its own record lists doubts.", "r²SCAN+rVV10": 0.5, "RPBE": 0.54, "PBEsol": 0.62}, {"member": "bare GaAs(110)", "note": "Its heaped form reaches 2.4 Å deeper than the flat one, into the surface or a hollow of it, and so isn't a mound on top. A reacted structure lies 0.6 eV lower in r²SCAN+rVV10. Its own record lists doubts.", "r²SCAN+rVV10": 0.18, "PBEsol": 0.36, "rev-vdW-DF2": 0.33}, {"member": "bare GaN(10-10)", "note": "Its own record lists doubts.", "r²SCAN+rVV10": 0.09, "PBEsol": 0.26, "rev-vdW-DF2": 0.18}, {"member": "bare Ge(100), with buckled dimers (p(2×2))", "note": "In r²SCAN+rVV10 the lone adatom has sunk into the surface, while 1 of the 3 atoms of the cluster that the energies use lies over 1.5 Å higher. So its bindings against lone adatoms include the cost of bringing those up, and don't say how atoms bind when they meet on top of the surface. The surface reacts, and a lower structure may well have been missed.", "r²SCAN+rVV10": -0.09, "rev-vdW-DF2": -0.2}, {"member": "bare InP(110)", "note": "Its flat form's atoms differ in height by 1.1 Å, so that form isn't a level layer. Its heaped form reaches 1.4 Å deeper than the flat one, into the surface or a hollow of it, and so isn't a mound on top. A reacted structure lies 0.8 eV lower in r²SCAN+rVV10. In PBEsol and rev-vdW-DF2 a structure is from another search. Its own record lists doubts.", "r²SCAN+rVV10": 0.29, "PBEsol": 0.57, "rev-vdW-DF2": 0.56}, {"member": "bare MgO(100)", "r²SCAN+rVV10": 0.52, "PBEsol": 0.74, "rev-vdW-DF2": 0.59}, {"member": "bare NiAl(110)", "r²SCAN+rVV10": 0.05, "RPBE": 0.1}, {"member": "bare NiSi(010), in the setting Pnma, whose b is the shortest axis", "note": "The surface reacts, and a lower structure may well have been missed.", "r²SCAN+rVV10": 0.02, "RPBE": 0.07}, {"member": "bare RuAl(110)", "note": "Its own record lists doubts.", "PBEsol": 0.08, "r²SCAN+rVV10": 0.14, "RPBE": 0.09}, {"member": "bare RuO₂(110)", "note": "A reacted structure lies 0.7 eV lower in PBEsol. Its own record lists doubts.", "PBEsol": 0.13, "r²SCAN+rVV10": -0.06, "RPBE": -0.12}, {"member": "bare Si(100), with buckled dimers (p(2×2))", "note": "In r²SCAN+rVV10 the lone adatom has sunk into the surface, while 2 of the 3 atoms of the cluster that the energies use lie over 1.5 Å higher. So its bindings against lone adatoms include the cost of bringing those up, and don't say how atoms bind when they meet on top of the surface. Its flat form's atoms differ in height by 1.7 Å, so that form isn't a level layer. In HSE06+D3(BJ) a structure is from another search. Its own record lists doubts.", "r²SCAN+rVV10": -0.21, "PBEsol": -1.53, "rev-vdW-DF2": -0.97}, {"member": "bare TaC(100)", "r²SCAN+rVV10": 0.59, "RPBE": 0.57, "PBEsol": 0.66}, {"member": "bare TiC(100)", "r²SCAN+rVV10": 0.67, "RPBE": 0.66, "PBEsol": 0.72}, {"member": "bare TiN(100)", "r²SCAN+rVV10": 0.6, "RPBE": 0.68}, {"member": "bare TiN(111), ending in Ti", "note": "Its own record lists doubts.", "PBEsol": 0.35, "r²SCAN+rVV10": 0.28, "RPBE": 0.24}, {"member": "bare WC(0001), ending in W", "r²SCAN+rVV10": 0.28, "RPBE": 0.32, "PBEsol": 0.34}, {"member": "bare ZrN(100)", "note": "Its own record lists doubts.", "r²SCAN+rVV10": 0.37, "RPBE": 0.46, "PBEsol": 0.59}, {"member": "bare cubic TaN(100), distorted", "note": "A reacted structure lies 0.6 eV lower in PBEsol. In r²SCAN+rVV10 its lone adatom is another, from a wider search. Its own record lists doubts.", "PBEsol": 0.56, "r²SCAN+rVV10": 0.53, "RPBE": 0.49}, {"member": "bare monoclinic HfO₂(-111)", "note": "Its own record lists doubts.", "r²SCAN+rVV10": 0.42, "PBEsol": 0.66, "rev-vdW-DF2": 0.47}, {"member": "bare tetragonal W₂N(001), of the β-Mo₂N type", "note": "The surface reacts, and a lower structure may well have been missed.", "PBEsol": 0.11, "r²SCAN+rVV10": 0.18, "RPBE": 0.11}, {"member": "bare wurtzite ZnO(10-10)", "note": "A reacted structure lies 0.4 eV lower in r²SCAN+rVV10. Its own record lists doubts.", "r²SCAN+rVV10": 0.14, "PBEsol": 0.1, "rev-vdW-DF2": 0.0}, {"member": "bare β-Mo₂N(001)", "note": "A reacted structure lies 0.7 eV lower in PBEsol. Its own record lists doubts.", "PBEsol": 0.24, "r²SCAN+rVV10": 0.28, "RPBE": 0.24}, {"member": "bare β-Si₃N₄(0001)", "note": "Its heaped form reaches 2.4 Å deeper than the flat one, into the surface or a hollow of it, and so isn't a mound on top. Its own record lists doubts.", "r²SCAN+rVV10": -0.43, "PBEsol": -0.41, "rev-vdW-DF2": -0.32}, {"member": "bare θ-TaN(0001), ending in Ta", "note": "In r²SCAN+rVV10 its lone adatom is another, from a wider search. Its own record lists doubts.", "PBEsol": 0.31, "r²SCAN+rVV10": 0.04, "RPBE": 0.16}, {"member": "graphene", "note": "Its flat form's atoms differ in height by 0.9 Å, so that form isn't a level layer. Its own record lists doubts.", "r²SCAN+rVV10": 0.75, "PBEsol": 1.22, "rev-vdW-DF2": 1.05}, {"member": "hydroxylated monoclinic HfO₂(-111), with 2.3 terminal OH and 2.3 bridging OH per nm²", "note": "Its own record lists doubts.", "r²SCAN+rVV10": 0.47, "rev-vdW-DF2": 0.66}, {"member": "monolayer 1T-HfS₂", "note": "Its flat form's atoms differ in height by 1.0 Å, so that form isn't a level layer. Its own record lists doubts.", "r²SCAN+rVV10": -0.26}, {"member": "monolayer 1T-PtSe₂", "note": "Its flat form's atoms differ in height by 1.1 Å, so that form isn't a level layer. A reacted structure lies 5.8 eV lower in r²SCAN+rVV10. In PBEsol its lone adatom is another, from a wider search. Its own record lists doubts.", "r²SCAN+rVV10": 0.04}, {"member": "monolayer 1T-SnS₂", "note": "The surface reacts, and a lower structure may well have been missed.", "r²SCAN+rVV10": 0.33}, {"member": "monolayer MoSe₂", "note": "A reacted structure lies 2.0 eV lower in r²SCAN+rVV10. Its own record lists doubts.", "r²SCAN+rVV10": 0.59}, {"member": "monolayer MoS₂", "note": "A reacted structure lies 2.3 eV lower in r²SCAN+rVV10. In PBEsol and rev-vdW-DF2 its lone adatom is another, from a wider search. Its own record lists doubts.", "r²SCAN+rVV10": 0.6, "PBEsol": 0.76, "rev-vdW-DF2": 0.67}, {"member": "monolayer MoTe₂", "note": "In r²SCAN+rVV10 the lone adatom has sunk into the surface, while 3 of the 3 atoms of the cluster that the energies use lie over 1.5 Å higher. So its bindings against lone adatoms include the cost of bringing those up, and don't say how atoms bind when they meet on top of the surface. Its heaped form reaches 4.3 Å deeper than the flat one, into the surface or a hollow of it, and so isn't a mound on top. A reacted structure lies 3.6 eV lower in r²SCAN+rVV10. Its own record lists doubts.", "r²SCAN+rVV10": -1.0, "PBEsol": -1.05, "rev-vdW-DF2": -1.03}, {"member": "monolayer WSe₂", "note": "Its own record lists doubts."}, {"member": "monolayer WS₂", "note": "In PBEsol and rev-vdW-DF2 its lone adatom is another, from a wider search. Its own record lists doubts.", "r²SCAN+rVV10": 0.75, "PBEsol": 0.79, "rev-vdW-DF2": 0.84}, {"member": "monolayer h-BN", "note": "Its own record lists doubts.", "r²SCAN+rVV10": 0.69, "PBEsol": 1.04, "rev-vdW-DF2": 0.68}, {"member": "α-cristobalite SiO₂(101) with 2.4 OSiMe₃ and 2.4 OH per nm²", "note": "In r²SCAN+rVV10 the lone adatom has sunk into the surface, while 2 of the 3 atoms of the cluster that the energies use lie over 1.5 Å higher. So its bindings against lone adatoms include the cost of bringing those up, and don't say how atoms bind when they meet on top of the surface. Its flat form's atoms differ in height by 1.0 Å, so that form isn't a level layer. Its heaped form reaches 3.3 Å deeper than the flat one, into the surface or a hollow of it, and so isn't a mound on top. A reacted structure lies 3.8 eV lower in r²SCAN+rVV10. Its own record lists doubts.", "r²SCAN+rVV10": 0.61, "PBEsol": 0.9, "rev-vdW-DF2": 0.68}, {"member": "α-cristobalite SiO₂(101) with 4.9 F per nm²", "note": "Its flat form's atoms differ in height by 1.1 Å, so that form isn't a level layer. Its own record lists doubts.", "r²SCAN+rVV10": 0.86, "PBEsol": 1.29, "rev-vdW-DF2": 0.91}, {"member": "α-cristobalite SiO₂(101) with 4.9 single silanols per nm²", "note": "A reacted structure lies 2.0 eV lower in r²SCAN+rVV10. Its own record lists doubts.", "r²SCAN+rVV10": 0.57, "PBEsol": 0.76, "rev-vdW-DF2": 0.53}, {"member": "β-Si₃N₄(10-10) with 4.5 NH₂ and 4.5 NH per nm²", "note": "Its heaped form reaches 1.0 Å deeper than the flat one, into the surface or a hollow of it, and so isn't a mound on top. Its own record lists doubts.", "r²SCAN+rVV10": 0.67, "PBEsol": 1.0, "rev-vdW-DF2": 0.72}, {"member": "θ-TaN(0001), with a full layer of NH in the places of the next N", "note": "A reacted structure lies 2.0 eV lower in PBEsol. Its own record lists doubts.", "PBEsol": 0.12, "r²SCAN+rVV10": -0.46}]}, {"quantity": "heaped less flat, for the whole cluster (positive if flat is lower), in eV", "methods_and_checks": ["Slab DFT in our DFT code, on the lowest flat and heaped clusters that a search with learned potentials and DFT found. Each semilocal method relaxed those, and any hybrid's or VASP's values are single points. A positive binding is a gain. One that breaks or much stretches a bond of the slab counts as reacted, and is used only where no other was found, or where most clusters react. A cluster is heaped if an atom sits on top of others, or stands over 1.2 Å above one and clearly further from the slab, so an upright one counts. Any other is called flat, and can be tilted, puckered or even three-dimensional. Either may be a saddle. This method missed our own marks against measurements. In r²SCAN+rVV10, dimers' binding on metals had a median error of 47% (0.09 eV; always guessing the measured median gives 34%), too strong in 6 of 14, with the right sign in 10 of 11 changes over 0.1 eV. Lone atoms' binding, nearly all on metals, had a median error of 26% (0.53 eV; always guessing the measured median gives 15%), too strong in 21 of 26, with the right sign in 48 of 62 changes over 0.1 eV. Whether the flat cluster of six is the lower gave the observed wetting in 50 of 59 pairs, and wrongly said 'wets' in 9 and 'does not wet' in 0, while guessing that metals alone are wetted gets 50. No nitride, silica or passivated face was among these. The search can miss a form's lowest cluster, and the slab, its mesh or a sheet's cell can be too small. A search of twice the effort from another seed, on 25 random pairs whose surface mostly stays intact, ended over 0.1 eV lower for 8 of 129 structures and as much higher for 1 (by at most 1.2 eV, or 11% of that one's binding against free atoms). It found 6 forms that the first hadn't, and missed 3. With a denser mesh (and a metal one layer thicker) or a wider sheet, the binding per atom of 12 clusters of four against free atoms moved by at most 0.09 eV (2%). Heaped less flat moved by at most 0.11 eV (10% of its mean size), but for one case whose new search missed the lowest heap, by 2.0 eV."], "members": [{"member": "Ag(111)", "r²SCAN+rVV10": 1.2}, {"member": "Ru(0001), with a full layer of H in fcc hollows", "note": "A reacted structure lies 1.0 eV lower in r²SCAN+rVV10. Its own record lists doubts.", "r²SCAN+rVV10": 1.49, "RPBE": 1.06}, {"member": "TiN(111), with a full layer of F in the places of the next N", "note": "A reacted structure lies 1.0 eV lower in r²SCAN+rVV10. Its own record lists doubts.", "r²SCAN+rVV10": -0.17, "RPBE": -0.29, "PBEsol": -0.36}, {"member": "TiN(111), with a full layer of NH in the places of the next N", "note": "A reacted structure lies 1.9 eV lower in r²SCAN+rVV10. Its own record lists doubts.", "r²SCAN+rVV10": 0.55, "RPBE": -0.03, "PBEsol": 1.6}, {"member": "TiN(111), with a full layer of O in the places of the next N", "r²SCAN+rVV10": 0.8, "RPBE": 0.17, "PBEsol": 0.59}, {"member": "a free monolayer of MoS₂, with one top S in 16 missing", "note": "Its flat form's atoms differ in height by 1.2 Å, so that form isn't a level layer. A reacted structure lies 1.8 eV lower in r²SCAN+rVV10. Its own record lists doubts.", "r²SCAN+rVV10": 0.43, "PBEsol": 0.58, "rev-vdW-DF2": 0.33}, {"member": "bare AlN(10-10)", "note": "Its flat form's atoms differ in height by 0.9 Å, so that form isn't a level layer. Its own record lists doubts.", "r²SCAN+rVV10": 0.17, "PBEsol": 0.48, "rev-vdW-DF2": 0.45}, {"member": "bare GaAs(110)", "note": "Its heaped form reaches 2.4 Å deeper than the flat one, into the surface or a hollow of it, and so isn't a mound on top. A reacted structure lies 0.6 eV lower in r²SCAN+rVV10. Its own record lists doubts.", "r²SCAN+rVV10": 0.22, "rev-vdW-DF2": -0.11}, {"member": "bare InP(110)", "note": "Its flat form's atoms differ in height by 1.1 Å, so that form isn't a level layer. Its heaped form reaches 1.4 Å deeper than the flat one, into the surface or a hollow of it, and so isn't a mound on top. A reacted structure lies 0.8 eV lower in r²SCAN+rVV10. In PBEsol and rev-vdW-DF2 a structure is from another search. Its own record lists doubts.", "r²SCAN+rVV10": -0.02, "PBEsol": 0.06, "rev-vdW-DF2": 0.15}, {"member": "bare MgO(100)", "r²SCAN+rVV10": 0.22, "PBEsol": -0.44, "rev-vdW-DF2": -0.4}, {"member": "bare NiAl(110)", "r²SCAN+rVV10": 1.28, "RPBE": 0.96}, {"member": "bare Si(100), with buckled dimers (p(2×2))", "note": "Its flat form's atoms differ in height by 1.7 Å, so that form isn't a level layer. In HSE06+D3(BJ) a structure is from another search. Its own record lists doubts.", "r²SCAN+rVV10": 0.75, "PBEsol": 0.44, "rev-vdW-DF2": 0.5}, {"member": "bare TaC(100)", "r²SCAN+rVV10": 0.9, "RPBE": 0.44, "PBEsol": 0.85}, {"member": "bare TiC(100)", "r²SCAN+rVV10": 1.01, "RPBE": 0.73, "PBEsol": 1.29}, {"member": "bare TiN(100)", "r²SCAN+rVV10": 0.36, "RPBE": -0.17, "PBEsol": 0.15}, {"member": "bare ZrN(100)", "note": "Its own record lists doubts.", "r²SCAN+rVV10": 0.38, "RPBE": -0.13, "PBEsol": 0.21}, {"member": "bare monoclinic HfO₂(-111)", "note": "Its own record lists doubts.", "r²SCAN+rVV10": 0.73, "PBEsol": 0.53, "rev-vdW-DF2": 0.29}, {"member": "bare wurtzite ZnO(10-10)", "note": "A reacted structure lies 0.4 eV lower in r²SCAN+rVV10. Its own record lists doubts.", "r²SCAN+rVV10": 0.37, "PBEsol": -0.08, "rev-vdW-DF2": 0.1}, {"member": "bare β-Si₃N₄(0001)", "note": "Its heaped form reaches 2.4 Å deeper than the flat one, into the surface or a hollow of it, and so isn't a mound on top. Its own record lists doubts.", "r²SCAN+rVV10": 1.28, "rev-vdW-DF2": 1.26}, {"member": "graphene", "note": "Its flat form's atoms differ in height by 0.9 Å, so that form isn't a level layer. Its own record lists doubts.", "r²SCAN+rVV10": -0.5}, {"member": "hydroxylated monoclinic HfO₂(-111), with 2.3 terminal OH and 2.3 bridging OH per nm²", "note": "Its own record lists doubts.", "r²SCAN+rVV10": 0.75, "rev-vdW-DF2": 0.65}, {"member": "monolayer 1T-HfS₂", "note": "Its flat form's atoms differ in height by 1.0 Å, so that form isn't a level layer. Its own record lists doubts.", "r²SCAN+rVV10": 0.05, "rev-vdW-DF2": 0.5}, {"member": "monolayer MoSe₂", "note": "A reacted structure lies 2.0 eV lower in r²SCAN+rVV10. Its own record lists doubts.", "r²SCAN+rVV10": 0.1, "rev-vdW-DF2": -0.35}, {"member": "monolayer MoS₂", "note": "A reacted structure lies 2.3 eV lower in r²SCAN+rVV10. In PBEsol and rev-vdW-DF2 its lone adatom is another, from a wider search. Its own record lists doubts.", "r²SCAN+rVV10": 0.05, "PBEsol": 0.6, "rev-vdW-DF2": 0.2}, {"member": "monolayer MoTe₂", "note": "Its heaped form reaches 4.3 Å deeper than the flat one, into the surface or a hollow of it, and so isn't a mound on top. A reacted structure lies 3.6 eV lower in r²SCAN+rVV10. Its own record lists doubts.", "r²SCAN+rVV10": 0.61, "PBEsol": -1.55, "rev-vdW-DF2": -1.39}, {"member": "monolayer WSe₂", "note": "Its own record lists doubts.", "r²SCAN+rVV10": 0.21, "PBEsol": -0.36, "rev-vdW-DF2": -0.34}, {"member": "monolayer WS₂", "note": "In PBEsol and rev-vdW-DF2 its lone adatom is another, from a wider search. Its own record lists doubts.", "r²SCAN+rVV10": 0.64, "PBEsol": -0.52, "rev-vdW-DF2": -0.49}, {"member": "monolayer h-BN", "note": "Its own record lists doubts.", "r²SCAN+rVV10": 0.35, "PBEsol": -0.44, "rev-vdW-DF2": -0.07}, {"member": "α-cristobalite SiO₂(101) with 2.4 OSiMe₃ and 2.4 OH per nm²", "note": "Its flat form's atoms differ in height by 1.0 Å, so that form isn't a level layer. Its heaped form reaches 3.3 Å deeper than the flat one, into the surface or a hollow of it, and so isn't a mound on top. A reacted structure lies 3.8 eV lower in r²SCAN+rVV10. Its own record lists doubts.", "r²SCAN+rVV10": -0.51, "PBEsol": -0.84, "rev-vdW-DF2": -0.62}, {"member": "α-cristobalite SiO₂(101) with 4.9 F per nm²", "note": "Its flat form's atoms differ in height by 1.1 Å, so that form isn't a level layer. Its own record lists doubts.", "r²SCAN+rVV10": -0.7, "PBEsol": -1.34, "rev-vdW-DF2": -0.9}, {"member": "α-cristobalite SiO₂(101) with 4.9 single silanols per nm²", "note": "A reacted structure lies 2.0 eV lower in r²SCAN+rVV10. Its own record lists doubts.", "r²SCAN+rVV10": 0.18, "PBEsol": -0.37, "rev-vdW-DF2": 0.17}, {"member": "β-Si₃N₄(10-10) with 4.5 NH₂ and 4.5 NH per nm²", "note": "Its heaped form reaches 1.0 Å deeper than the flat one, into the surface or a hollow of it, and so isn't a mound on top. Its own record lists doubts.", "r²SCAN+rVV10": -0.03, "PBEsol": -0.16, "rev-vdW-DF2": -0.03}, {"member": "θ-TaN(0001), with a full layer of NH in the places of the next N", "note": "A reacted structure lies 2.0 eV lower in PBEsol. Its own record lists doubts.", "PBEsol": 1.06, "r²SCAN+rVV10": 0.52}]}]}